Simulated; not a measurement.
{"material": "C2/m CuAl(001) on P-3m1 HfSe₂(0001)", "family": "metals on semiconductors and insulators", "design": {"substrate": "HfSe2", "film": "CuAl", "fit": 1}, "method": "One abrupt interface between two stoichiometric slabs in vacuum, at 0 K, with the film strained to the substrate. Each crystal was relaxed beforehand in r²SCAN+rVV10 in VASP. The learned potential PET-MAD ranked its faces and endings, and with D3 chose the arrangement, and but for a ferromagnet set the film's thinning and inner displacements and each slab's far face, which DFT holds as they are. r²SCAN+rVV10 in our DFT code (PAW, 480 eV, dipole correction) relaxed up to 6 Å on each side of the interface, and the same atoms of each slab alone, for up to three pairs of endings. The values are those of the pair with the highest work of separation less what its two cuts cost in the potential. Band edges are those of the unstrained bulk crystals in HSE06, plus any spin–orbit shift from r²SCAN in VASP, lined up by the atoms' potentials in each slab's middle, and followed to the interface along any field there.", "check_against_measurements": {"summary": "The barriers were compared with published measurements on 249 pairs, whatever face was measured and with a pair's two barriers related by its measured gap, and were 0.45 eV off for electrons and 0.53 for holes (root mean square), with the largest misses on wide gaps. Their differences between two substrates under one metal beat predicting none, though for electrons only narrowly without the gaps of over 5 eV, but those between two metals on one substrate didn't: they were 0.44 eV off against 0.38, though 70% of those measured at 0.2 eV or more had the right sign. The works were compared with those of 62 pairs, mostly from liquid drops on ceramics or glass and then raised by 28% (the median by which the solid metals' calculated surface energies exceed their liquids' measured surface tensions), and were 0.76 J/m² too high on average, most of all on nitrides, SiC and diamond, and their differences were worse than predicting none (1.04 against 0.54 J/m²). The dipole is unchecked. Where two metals' barriers were calculated to differ by 0.65 eV or more, the measured difference was typically a third of that, so a ranking of metals is the calculation's, and may not hold in real contacts. The 25 electron barriers that were calculated at 0.6 eV or less, with 1.5 eV or more for holes, were 0.5 eV too low on average. About a fifth of the library was added after this comparison: most of its magnets, ordered alloys and semimetals, every crystal of over 24 atoms, and those with Pr, Nd or a noble gas. Eleven electron barriers with those metals, seven of them Cr's, were then 0.77 eV off, or 0.43 without Cr on BN, which was 2.2 eV too low. Three more were stopped unfinished.", "properties": {"electron barrier": {"bar": "missed, with an error in a change of substrate of 0.63 eV, against a bar of 0.40 and 1.31 for predicting no change", "least_change_taken_as_resolved": "0.65 eV"}, "hole barrier": {"bar": "missed, with an error in a change of substrate of 0.80 eV, against a bar of 0.40 and 1.71 for predicting no change", "least_change_taken_as_resolved": "0.8 eV"}}, "failed": {"a barrier's change between two metals on one substrate": "an error of 0.44 eV, against a bar of 0.40 and 0.38 for predicting no change", "work of separation": "an error in a change of 1.04 J/m², against a bar of 0.45 and 0.54 for predicting no change"}}, "known_limit": "Against measurements of liquid metals on crystals with a gap, this method's works of separation did worse than predicting no change. They are those of ideal, clean faces, and can be many times the measured ones, above all on diamond, SiC and nitrides. Where a line on other endings gives only their values, their warnings weren't printed. Such an ending may have a field, charge in its bands, next to no gap or rearranged atoms, as about half of those in a test of junctions did.", "warnings": ["Nothing tests whether the two crystals would react, or whether this interface could be grown. Other faces, endings or oxygen contents can give very different values."], "caution": "Some of these results are doubtful; see the notes after them.", "substrate": {"formula": "HfSe2", "space_group": "P-3m1", "lattice_lengths_A": [3.755, 3.755, 6.19], "face": "(0001)", "cells_in_the_ending": 1, "outer_planes_before_relaxing": "Se, Hf at 1.6 Å", "hse06_gap_eV": 1.0, "spin_orbit_coupling_included": true, "bare_ionisation_energy_eV": 5.86, "bare_electron_affinity_eV": 4.87}, "film": {"formula": "CuAl", "space_group": "C2/m", "lattice_lengths_A": [11.932, 4.062, 6.834], "face": "(001)", "cells_in_the_ending": 1, "outer_planes_before_relaxing": "Cu₂, Al₂ at 1.4 Å, Al at 1.7 Å, Cu₂ at 3.0 Å", "bare_work_function_eV": 4.45}, "fit": "5 cells of CuAl(001) on 10 of HfSe₂(0001), with [110] along [1-100], in 122.1 Å² and 270 atoms; the film is strained by +3.3% and −2.4% in the plane and −0.4% along its normal", "values": {"electron_barrier_eV": 0.18, "hole_barrier_eV": 0.82, "work_of_separation_J_per_m2": 0.81, "shortest_distance_across_A": 2.39, "interface_dipole_eV": -0.59}, "standard_errors": {"electron_barrier_eV": 0.2, "hole_barrier_eV": 0.2}, "definitions": {"electron_barrier_eV": "The substrate's conduction edge less the Fermi level.", "hole_barrier_eV": "The Fermi level less the substrate's valence edge.", "work_of_separation_J_per_m2": "The energy to part the interface into two relaxed slabs, with the film still strained.", "shortest_distance_across_A": "The shortest distance between an atom of the substrate and one of the film.", "interface_dipole_eV": "How far joining raises the film's levels against the substrate's, from where a common vacuum level puts them.", "standard_errors": "Rough allowances for tied endings, a field in a slab or charge in r²SCAN's bands. They aren't statistical, and leave out the method's own error."}, "search": ["the learned potential PET-MAD, with D3's dispersion, relaxed 48 placings of 3 pairs of endings, and has a work of separation of 1.00 J/m² for this one", "HfSe₂ ends, before relaxing and in one cell of its face, in Se, Hf at 1.6 Å", "CuAl ends, before relaxing and in one cell of its face, in Cu₂, Al₂ at 1.4 Å, Al at 1.7 Å, Cu₂ at 3.0 Å"], "other_endings": ["in the same DFT with CuAl ending in CuAl₂, Cu₂ at 1.3 Å, Al₂ at 2.7 Å, which ranks 0.21 J/m² behind: electron barrier 0.17 eV, hole barrier 0.83 eV, dipole −1.04 eV and work of separation 0.60 J/m²", "in the same DFT with CuAl ending in Cu₂, CuAl₂ at 1.3 Å, Cu₂ at 2.7 Å, which ranks 0.22 J/m² behind: electron barrier 0.18 eV, hole barrier 0.82 eV, dipole −0.24 eV and work of separation 0.74 J/m²"], "bonding": "shortest distance across 2.39 Å (Cu–Se, the film's atom first); contacts within 1.17 times their covalent radii and 0.7 Å of both atoms' shortest: Cu–Se 8.2 per nm² at 2.39–2.64 Å", "structure": {"cell_A": [[0.0, 6.503, 0.0], [-18.774, 0.0, 0.0], [0.0, 0.0, 53.76]], "symbols": "Se Hf Se Se Hf Se Se Hf Se Se Hf Se Se Hf Se Se Hf Se Se Hf Se Se Hf Se Se Hf Se Se Hf Se Se Hf Se Se Hf Se Se Hf Se Se Hf Se Se Hf Se Se Hf Se Se Hf Se Se Hf Se Se Hf Se Se Hf Se Se Hf Se Se Hf Se Se Hf Se Se Hf Se Se Hf Se Se Hf Se Se Hf Se Se Hf Se Se Hf Se Se Hf Se Se Hf Se Se Hf Se Se Hf Se Se Hf Se Se Hf Se Se Hf Se Se Hf Se Se Hf Se Se Hf Se Se Hf Se Al Cu Al Cu Cu Al Al Al Cu Cu Al Cu Al Cu Cu Al Al Al Cu Cu Al Cu Al Cu Cu Al Al Al Cu Cu Al Cu Al Cu Cu Al Al Al Cu Cu Al Cu Al Cu Cu Al Al Al Cu Cu Al Cu Al Cu Cu Al Al Al Cu Cu Al Cu Al Cu Cu Al Al Al Cu Cu Al Cu Al Cu Cu Al Al Al Cu Cu Al Cu Al Cu Cu Al Al Al Cu Cu Al Cu Al Cu Cu Al Al Al Cu Cu Al Cu Al Cu Cu Al Al Al Cu Cu Al Cu Al Cu Cu Al Al Al Cu Cu Al Cu Al Cu Cu Al Al Al Cu Cu Al Cu Al Cu Cu Al Al Al Cu Cu Al Cu Al Cu Cu Al Al Al Cu Cu", "substrate_atoms": 120, "positions_from_the_learned_potential_A": [[-13.14, 1.08, 7.3], [-15.02, 6.5, 8.86], [-15.02, 2.17, 10.41], [-13.14, 1.08, 13.51], [-15.02, -0.0, 15.07], [-15.02, 2.17, 16.62], [-13.14, 1.08, 19.7], [-15.02, -0.0, 21.26], [-15.02, 2.17, 22.81], [-13.21, 1.13, 25.8], [-15.06, 0.05, 27.35], [-15.05, 2.18, 28.98], [-15.02, 4.33, 7.3], [-16.9, 3.25, 8.86], [-16.9, 5.42, 10.41], [-15.02, 4.34, 13.51], [-16.9, 3.25, 15.07], [-16.9, 5.42, 16.62], [-15.02, 4.34, 19.7], [-16.9, 3.25, 21.26], [-16.9, 5.42, 22.81], [-15.06, 4.36, 25.83], [-16.87, 3.23, 27.36], [-16.92, 5.41, 28.92], [-9.39, 1.08, 7.3], [-11.27, 6.5, 8.86], [-11.27, 2.17, 10.41], [-9.39, 1.08, 13.51], [-11.26, -0.0, 15.07], [-11.26, 2.17, 16.62], [-9.39, 1.08, 19.7], [-11.26, -0.0, 21.26], [-11.26, 2.17, 22.81], [-9.41, 1.11, 25.83], [-11.32, 0.09, 27.32], [-11.33, 2.2, 28.95], [-11.27, 4.33, 7.3], [-13.15, 3.25, 8.86], [-13.14, 5.42, 10.41], [-11.26, 4.34, 13.51], [-13.14, 3.25, 15.07], [-13.14, 5.42, 16.62], [-11.26, 4.34, 19.7], [-13.14, 3.25, 21.26], [-13.14, 5.42, 22.81], [-11.35, 4.39, 25.82], [-13.2, 3.26, 27.38], [-13.17, 5.49, 28.98], [-5.63, 1.08, 7.3], [-7.51, 6.5, 8.86], [-7.51, 2.17, 10.41], [-5.63, 1.08, 13.51], [-7.51, -0.0, 15.07], [-7.51, 2.17, 16.62], [-5.63, 1.08, 19.7], [-7.51, -0.0, 21.26], [-7.51, 2.17, 22.81], [-5.67, 1.12, 25.97], [-7.58, 0.03, 27.43], [-7.66, 2.22, 29.01], [-7.51, 4.33, 7.3], [-9.39, 3.25, 8.86], [-9.39, 5.42, 10.41], [-7.51, 4.34, 13.51], [-9.39, 3.25, 15.07], [-9.39, 5.42, 16.62], [-7.51, 4.34, 19.7], [-9.39, 3.25, 21.26], [-9.39, 5.42, 22.81], [-7.56, 4.39, 25.88], [-9.51, 3.28, 27.34], [-9.51, 5.47, 28.96], [-1.88, 1.08, 7.3], [-3.76, 6.5, 8.86], [-3.76, 2.17, 10.41], [-1.88, 1.08, 13.51], [-3.75, -0.0, 15.07], [-3.75, 2.17, 16.62], [-1.88, 1.08, 19.7], [-3.75, -0.0, 21.26], [-3.75, 2.17, 22.81], [-1.98, 1.14, 25.97], [-3.83, 6.48, 27.5], [-3.84, 2.2, 29.08], [-3.76, 4.33, 7.3], [-5.64, 3.25, 8.86], [-5.63, 5.42, 10.41], [-3.75, 4.34, 13.51], [-5.63, 3.25, 15.07], [-5.63, 5.42, 16.62], [-3.75, 4.34, 19.7], [-5.63, 3.25, 21.26], [-5.63, 5.42, 22.81], [-3.78, 4.34, 25.99], [-5.75, 3.32, 27.46], [-5.75, 5.43, 29.11], [-16.9, 1.08, 7.3], [-0.0, 6.5, 8.86], [-0.0, 2.17, 10.41], [-16.9, 1.08, 13.51], [0.0, 0.0, 15.07], [-0.0, 2.17, 16.62], [-16.9, 1.08, 19.7], [0.0, 0.0, 21.26], [-0.0, 2.17, 22.81], [-16.97, 1.08, 25.82], [-0.06, 0.03, 27.39], [-18.72, 2.17, 29.05], [-0.0, 4.33, 7.3], [-1.88, 3.25, 8.86], [-1.88, 5.42, 10.41], [-0.0, 4.34, 13.51], [-1.88, 3.25, 15.07], [-1.88, 5.42, 16.62], [-0.0, 4.34, 19.7], [-1.88, 3.25, 21.26], [-1.88, 5.42, 22.81], [-0.08, 4.33, 25.92], [-1.88, 3.3, 27.55], [-1.9, 5.51, 29.1], [-4.44, 3.74, 46.46], [-5.88, 5.75, 46.43], [-7.32, 1.23, 46.28], [-6.57, 3.58, 45.32], [-5.17, 1.42, 45.22], [-5.83, 5.85, 43.97], [-4.59, 3.22, 43.72], [-7.1, 1.96, 43.45], [-4.0, 5.07, 42.29], [-6.37, 4.15, 42.22], [-5.65, 6.42, 40.99], [-7.07, 1.98, 40.95], [-4.74, 2.74, 40.92], [-4.01, 5.02, 39.69], [-6.39, 4.07, 39.59], [-7.06, 2.03, 38.4], [-5.81, 5.91, 38.16], [-4.56, 3.3, 37.92], [-5.22, 1.26, 36.73], [-7.6, 0.3, 36.64], [-6.87, 2.61, 35.41], [-4.55, 3.35, 35.39], [-5.98, 5.39, 35.34], [-5.22, 1.22, 34.16], [-7.6, 0.28, 34.08], [-4.52, 3.45, 32.86], [-7.03, 2.02, 32.54], [-5.78, 6.02, 32.42], [-6.38, 3.98, 31.25], [-5.06, 1.66, 31.25], [-8.19, 5.04, 46.46], [-9.63, 0.55, 46.43], [-11.08, 2.53, 46.28], [-10.33, 4.88, 45.32], [-8.93, 2.72, 45.22], [-9.59, 0.65, 43.97], [-8.35, 4.53, 43.72], [-10.85, 3.26, 43.45], [-7.75, 6.37, 42.29], [-10.13, 5.45, 42.22], [-9.4, 1.21, 40.99], [-10.82, 3.28, 40.95], [-8.49, 4.04, 40.92], [-7.77, 6.32, 39.69], [-10.15, 5.37, 39.59], [-10.81, 3.33, 38.4], [-9.56, 0.71, 38.16], [-8.31, 4.6, 37.92], [-8.97, 2.56, 36.73], [-11.36, 1.6, 36.64], [-10.63, 3.9, 35.38], [-8.3, 4.65, 35.37], [-9.72, 0.2, 35.32], [-8.97, 2.5, 34.12], [-11.36, 1.58, 34.06], [-8.24, 4.73, 32.81], [-10.8, 3.28, 32.48], [-9.52, 0.79, 32.37], [-10.13, 5.24, 31.29], [-8.81, 2.93, 31.17], [-11.95, 6.35, 46.46], [-13.39, 1.85, 46.43], [-14.83, 3.83, 46.28], [-14.08, 6.18, 45.32], [-12.68, 4.02, 45.22], [-13.34, 1.95, 43.97], [-12.1, 5.83, 43.72], [-14.61, 4.56, 43.45], [-11.5, 1.17, 42.29], [-13.88, 0.25, 42.22], [-13.16, 2.51, 40.99], [-14.58, 4.58, 40.95], [-12.25, 5.34, 40.92], [-11.52, 1.12, 39.69], [-13.9, 0.16, 39.59], [-14.57, 4.63, 38.4], [-13.32, 2.01, 38.16], [-12.07, 5.9, 37.92], [-12.73, 3.86, 36.73], [-15.11, 2.9, 36.64], [-14.38, 5.19, 35.37], [-12.05, 5.95, 35.36], [-13.47, 1.49, 35.32], [-12.74, 3.8, 34.1], [-15.12, 2.86, 34.06], [-12.01, 6.04, 32.79], [-14.57, 4.55, 32.46], [-13.28, 2.07, 32.35], [-13.98, 0.03, 31.23], [-12.56, 4.24, 31.15], [-15.7, 1.14, 46.46], [-17.14, 3.15, 46.43], [-18.58, 5.13, 46.28], [-17.84, 0.97, 45.32], [-16.44, 5.32, 45.22], [-17.1, 3.25, 43.97], [-15.85, 0.62, 43.72], [-18.36, 5.86, 43.45], [-15.26, 2.47, 42.29], [-17.64, 1.55, 42.22], [-16.91, 3.81, 40.99], [-18.33, 5.88, 40.95], [-16.0, 0.14, 40.92], [-15.28, 2.42, 39.69], [-17.66, 1.47, 39.59], [-18.32, 5.93, 38.4], [-17.07, 3.31, 38.16], [-15.82, 0.7, 37.92], [-16.48, 5.16, 36.73], [-0.09, 4.21, 36.64], [-18.13, 6.49, 35.4], [-15.8, 0.74, 35.35], [-17.22, 2.79, 35.33], [-16.5, 5.1, 34.11], [-0.11, 4.15, 34.09], [-15.8, 0.85, 32.79], [-18.35, 5.89, 32.54], [-17.07, 3.38, 32.39], [-17.77, 1.36, 31.28], [-16.37, 5.56, 31.25], [-0.68, 2.44, 46.46], [-2.12, 4.45, 46.43], [-3.57, 6.43, 46.28], [-2.82, 2.27, 45.32], [-1.42, 0.12, 45.22], [-2.08, 4.55, 43.97], [-0.84, 1.92, 43.72], [-3.34, 0.66, 43.45], [-0.24, 3.77, 42.29], [-2.62, 2.85, 42.22], [-1.89, 5.12, 40.99], [-3.31, 0.68, 40.95], [-0.98, 1.44, 40.92], [-0.26, 3.72, 39.69], [-2.64, 2.77, 39.59], [-3.3, 0.73, 38.4], [-2.05, 4.61, 38.16], [-0.8, 2.0, 37.92], [-1.46, 6.46, 36.73], [-3.85, 5.51, 36.64], [-3.11, 1.3, 35.41], [-0.78, 2.03, 35.38], [-2.22, 4.07, 35.36], [-1.49, 6.37, 34.15], [-3.86, 5.46, 34.11], [-0.79, 2.1, 32.85], [-3.31, 0.66, 32.57], [-2.04, 4.64, 32.44], [-2.68, 2.6, 31.3], [-1.36, 0.3, 31.22]], "relaxed_positions_A": [[-13.14, 1.08, 7.3], [-15.02, 6.5, 8.86], [-15.02, 2.17, 10.41], [-13.14, 1.08, 13.51], [-15.02, 0.0, 15.07], [-15.02, 2.17, 16.62], [-13.14, 1.08, 19.7], [-15.02, 0.0, 21.26], [-15.02, 2.17, 22.81], [-13.21, 1.11, 25.78], [-15.07, 0.04, 27.34], [-15.04, 2.17, 28.94], [-15.02, 4.33, 7.3], [-16.9, 3.25, 8.86], [-16.9, 5.42, 10.41], [-15.02, 4.34, 13.51], [-16.9, 3.25, 15.07], [-16.9, 5.42, 16.62], [-15.02, 4.34, 19.7], [-16.9, 3.25, 21.26], [-16.9, 5.42, 22.81], [-15.07, 4.36, 25.8], [-16.89, 3.24, 27.35], [-16.9, 5.42, 28.92], [-9.39, 1.08, 7.3], [-11.27, 6.5, 8.86], [-11.27, 2.17, 10.41], [-9.39, 1.08, 13.51], [-11.26, 0.0, 15.07], [-11.26, 2.17, 16.62], [-9.39, 1.08, 19.7], [-11.26, 0.0, 21.26], [-11.26, 2.17, 22.81], [-9.4, 1.08, 25.8], [-11.32, 0.06, 27.3], [-11.34, 2.18, 28.91], [-11.27, 4.33, 7.3], [-13.15, 3.25, 8.86], [-13.14, 5.42, 10.41], [-11.26, 4.34, 13.51], [-13.14, 3.25, 15.07], [-13.14, 5.42, 16.62], [-11.26, 4.34, 19.7], [-13.14, 3.25, 21.26], [-13.14, 5.42, 22.81], [-11.34, 4.37, 25.79], [-13.2, 3.25, 27.35], [-13.17, 5.46, 28.96], [-5.63, 1.08, 7.3], [-7.51, 6.5, 8.86], [-7.51, 2.17, 10.41], [-5.63, 1.08, 13.51], [-7.51, 0.0, 15.07], [-7.51, 2.17, 16.62], [-5.63, 1.08, 19.7], [-7.51, 0.0, 21.26], [-7.51, 2.17, 22.81], [-5.67, 1.09, 25.97], [-7.58, 0.01, 27.46], [-7.68, 2.21, 29.0], [-7.51, 4.33, 7.3], [-9.39, 3.25, 8.86], [-9.39, 5.42, 10.41], [-7.51, 4.34, 13.51], [-9.39, 3.25, 15.07], [-9.39, 5.42, 16.62], [-7.51, 4.34, 19.7], [-9.39, 3.25, 21.26], [-9.39, 5.42, 22.81], [-7.55, 4.37, 25.87], [-9.5, 3.26, 27.31], [-9.52, 5.43, 28.94], [-1.88, 1.08, 7.3], [-3.76, 6.5, 8.86], [-3.76, 2.17, 10.41], [-1.88, 1.08, 13.51], [-3.75, 0.0, 15.07], [-3.75, 2.17, 16.62], [-1.88, 1.08, 19.7], [-3.75, 0.0, 21.26], [-3.75, 2.17, 22.81], [-1.98, 1.14, 25.96], [-3.81, 6.49, 27.52], [-3.84, 2.19, 29.1], [-3.76, 4.33, 7.3], [-5.64, 3.25, 8.86], [-5.63, 5.42, 10.41], [-3.75, 4.34, 13.51], [-5.63, 3.25, 15.07], [-5.63, 5.42, 16.62], [-3.75, 4.34, 19.7], [-5.63, 3.25, 21.26], [-5.63, 5.42, 22.81], [-3.79, 4.34, 25.99], [-5.74, 3.29, 27.46], [-5.77, 5.39, 29.12], [-16.9, 1.08, 7.3], [-0.0, 6.5, 8.86], [-0.0, 2.17, 10.41], [-16.9, 1.08, 13.51], [0.0, 0.0, 15.07], [0.0, 2.17, 16.62], [-16.9, 1.08, 19.7], [0.0, 0.0, 21.26], [0.0, 2.17, 22.81], [-16.97, 1.08, 25.81], [-0.05, 0.03, 27.38], [-18.72, 2.16, 29.05], [-0.0, 4.33, 7.3], [-1.88, 3.25, 8.86], [-1.88, 5.42, 10.41], [0.0, 4.34, 13.51], [-1.88, 3.25, 15.07], [-1.88, 5.42, 16.62], [0.0, 4.34, 19.7], [-1.88, 3.25, 21.26], [-1.88, 5.42, 22.81], [-0.09, 4.33, 25.91], [-1.89, 3.29, 27.55], [-1.88, 5.51, 29.09], [-4.42, 3.75, 46.54], [-5.86, 5.75, 46.51], [-7.31, 1.23, 46.36], [-6.56, 3.58, 45.39], [-5.16, 1.43, 45.3], [-5.82, 5.85, 44.04], [-4.58, 3.23, 43.8], [-7.08, 1.96, 43.53], [-3.98, 5.08, 42.37], [-6.36, 4.15, 42.3], [-5.63, 6.42, 41.06], [-7.05, 1.98, 41.03], [-4.72, 2.74, 41.0], [-4.0, 5.03, 39.76], [-6.38, 4.07, 39.67], [-7.04, 2.03, 38.47], [-5.79, 5.92, 38.24], [-4.54, 3.3, 38.0], [-5.2, 1.26, 36.8], [-7.59, 0.31, 36.71], [-6.87, 2.6, 35.45], [-4.54, 3.35, 35.45], [-5.97, 5.4, 35.41], [-5.22, 1.21, 34.24], [-7.6, 0.27, 34.13], [-4.51, 3.47, 32.89], [-7.02, 2.02, 32.57], [-5.78, 6.04, 32.43], [-6.37, 3.98, 31.27], [-5.04, 1.7, 31.27], [-8.18, 5.05, 46.54], [-9.62, 0.55, 46.51], [-11.06, 2.53, 46.36], [-10.31, 4.88, 45.39], [-8.91, 2.73, 45.3], [-9.57, 0.65, 44.04], [-8.33, 4.53, 43.8], [-10.84, 3.26, 43.53], [-7.74, 6.38, 42.37], [-10.11, 5.45, 42.3], [-9.39, 1.22, 41.06], [-10.81, 3.28, 41.03], [-8.48, 4.04, 41.0], [-7.75, 6.33, 39.76], [-10.13, 5.37, 39.67], [-10.8, 3.33, 38.47], [-9.55, 0.72, 38.24], [-8.3, 4.6, 38.0], [-8.96, 2.56, 36.8], [-11.34, 1.61, 36.71], [-10.63, 3.88, 35.41], [-8.3, 4.65, 35.42], [-9.71, 0.22, 35.37], [-8.96, 2.51, 34.18], [-11.36, 1.58, 34.1], [-8.22, 4.74, 32.83], [-10.79, 3.27, 32.48], [-9.51, 0.8, 32.38], [-10.1, 5.21, 31.27], [-8.76, 2.95, 31.17], [-11.93, 6.35, 46.54], [-13.37, 1.85, 46.51], [-14.82, 3.83, 46.36], [-14.07, 6.18, 45.39], [-12.67, 4.03, 45.3], [-13.33, 1.95, 44.04], [-12.09, 5.83, 43.8], [-14.59, 4.56, 43.53], [-11.49, 1.18, 42.37], [-13.87, 0.25, 42.3], [-13.14, 2.52, 41.06], [-14.56, 4.58, 41.03], [-12.23, 5.34, 41.0], [-11.51, 1.12, 39.76], [-13.89, 0.17, 39.67], [-14.55, 4.63, 38.47], [-13.3, 2.02, 38.24], [-12.05, 5.9, 38.0], [-12.71, 3.86, 36.8], [-15.1, 2.91, 36.71], [-14.38, 5.17, 35.41], [-12.04, 5.95, 35.4], [-13.46, 1.51, 35.38], [-12.73, 3.81, 34.16], [-15.11, 2.85, 34.11], [-11.97, 6.05, 32.8], [-14.58, 4.53, 32.49], [-13.27, 2.08, 32.35], [-13.95, -0.02, 31.25], [-12.57, 4.28, 31.17], [-15.69, 1.15, 46.54], [-17.13, 3.15, 46.51], [-18.57, 5.13, 46.36], [-17.82, 0.98, 45.39], [-16.42, 5.33, 45.3], [-17.08, 3.25, 44.04], [-15.84, 0.63, 43.8], [-18.35, 5.86, 43.53], [-15.25, 2.48, 42.37], [-17.62, 1.55, 42.3], [-16.9, 3.82, 41.06], [-18.32, 5.88, 41.03], [-15.99, 0.14, 41.0], [-15.26, 2.42, 39.76], [-17.64, 1.47, 39.67], [-18.31, 5.93, 38.47], [-17.06, 3.32, 38.24], [-15.81, 0.7, 38.0], [-16.47, 5.16, 36.8], [-0.08, 4.21, 36.71], [-18.12, 6.48, 35.44], [-15.79, 0.74, 35.39], [-17.21, 2.8, 35.39], [-16.49, 5.11, 34.16], [-0.1, 4.15, 34.15], [-15.79, 0.89, 32.75], [-18.35, 5.89, 32.58], [-17.08, 3.39, 32.4], [-17.81, 1.35, 31.27], [-16.38, 5.58, 31.24], [-0.67, 2.45, 46.54], [-2.11, 4.45, 46.51], [-3.55, 6.43, 46.36], [-2.8, 2.28, 45.39], [-1.4, 0.13, 45.3], [-2.06, 4.55, 44.04], [-0.82, 1.93, 43.8], [-3.33, 0.66, 43.53], [-0.23, 3.78, 42.37], [-2.6, 2.85, 42.3], [-1.88, 5.12, 41.06], [-3.3, 0.68, 41.03], [-0.97, 1.44, 41.0], [-0.24, 3.73, 39.76], [-2.62, 2.77, 39.67], [-3.29, 0.73, 38.47], [-2.04, 4.62, 38.24], [-0.79, 2.0, 38.0], [-1.45, 6.47, 36.8], [-3.83, 5.51, 36.71], [-3.1, 1.29, 35.46], [-0.77, 2.04, 35.43], [-2.2, 4.09, 35.42], [-1.47, 6.38, 34.22], [-3.86, 5.46, 34.17], [-0.79, 2.12, 32.86], [-3.31, 0.65, 32.61], [-2.03, 4.64, 32.46], [-2.69, 2.58, 31.33], [-1.37, 0.27, 31.24]], "largest_force_eV_per_A": 0.013}, "notes_on_the_results": {"warnings": ["The Fermi level has reached r²SCAN's own conduction band, whose carriers hold it back, so the barriers are less sure. The edges are read just behind the relaxed atoms."]}, "run_times": ["structure search with the learned potential PET-MAD and D3 (270 atoms): 418 s on 16 vCPUs (AMD EPYC).", "r²SCAN+rVV10 potentials and edges of a bulk crystal in our DFT code (3 atoms): 3 s on 16 vCPUs (AMD EPYC).", "HSE06 band edges of a bulk crystal in our DFT code (3 atoms): 6 s on 16 vCPUs (AMD EPYC).", "r²SCAN+rVV10 relaxation of a slab in our DFT code, 3 runs (270 atoms): 1,386 to 1,576 s each on 60 vCPUs (AMD EPYC).", "r²SCAN+rVV10 single point of a slab in our DFT code, 3 runs (270 atoms): 657 to 666 s each on 60 vCPUs (AMD EPYC).", "r²SCAN+rVV10 relaxation of a slab in our DFT code, 4 runs (120 to 150 atoms): 198 to 1,456 s each on 16 vCPUs (AMD EPYC, Intel Xeon).", "r²SCAN+rVV10 single point of a slab in our DFT code, 4 runs (120 to 150 atoms): 216 to 393 s each on 16 vCPUs (AMD EPYC)."]}